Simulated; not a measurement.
{"series": "Paramagnetic pairs with Si on a site of C in 4H-SiC, at the charge +1", "what_changes": "its partner (a small v is a vacancy)", "about": "These values are gathered from the members' own records, and the series may have further members that aren't given here. A pair of members is compared in the methods that have both. The methods disagree on it if two put it in opposite orders, each by more than any stated margin, and it's otherwise too close to tell if one is within that margin. Signs are counted likewise. A percentage is null where the mean size is within the margin. Agreement between methods doesn't show that they're right.", "quantities": [{"quantity": "the principal hyperfine coupling of ¹³C, for the shell and along the axis where it's largest in HSE06, in MHz", "methods_and_checks": ["These are calculated by DFT in VASP, in HSE06, a dielectric-dependent PBE0, r²SCAN and PBEsol, all at HSE06's static structure, with no spin–orbit coupling. Even in the hybrids, a small isotropic part can be off by tens of per cent or more for that reason, as each record's tests on radicals show. Each cell has one k-point. For the same spin density a coupling goes as 1/S. Against measured couplings, HSE06's median error in size was 7% for nuclei other than transition-metal guests' own, which passed our check, and 39% for those, which missed it: d³ and d⁵ ions were too small, and the d⁷ and d⁸ ions of Co, Ni and Cu too large."], "members": [{"member": "C_Si, S = 1/2", "note": "on the hexagonal site of C and the quasi-cubic site of Si", "HSE06": 43.7, "DD-PBE0": 40.5, "r²SCAN": 51.6, "PBEsol": 33.9}, {"member": "C_i, S = 1/2", "note": "on the quasi-cubic site of C", "HSE06": 180.0, "DD-PBE0": 165.0, "r²SCAN": 231.0, "PBEsol": 132.0}, {"member": "Mg_Si, S = 1/2", "note": "on the hexagonal site of Si and the quasi-cubic site of C; never the lowest charge", "HSE06": 52.6, "DD-PBE0": 50.3, "r²SCAN": 56.8, "PBEsol": 44.9}, {"member": "O_C, S = 1/2", "note": "on the hexagonal site of C and the quasi-cubic site of C; never the lowest charge", "HSE06": 18.9, "DD-PBE0": 19.1, "r²SCAN": 20.0, "PBEsol": 19.4}, {"member": "O_i, S = 1/2", "note": "on the quasi-cubic site of C; never the lowest charge", "HSE06": 114.0, "DD-PBE0": 109.0, "r²SCAN": 125.0, "PBEsol": 96.9}, {"member": "Si_C, S = 1/2", "note": "on the hexagonal site of C and the hexagonal site of C. In PBEsol this coupling differs between the one k-point and a mesh by 12% of the larger.", "HSE06": 36.7, "DD-PBE0": 34.7, "r²SCAN": 46.2, "PBEsol": 30.7}, {"member": "Ti_Si, S = 1/2", "note": "on the quasi-cubic site of C and the quasi-cubic site of Si; the PAW file's error in its metal's a is large", "HSE06": 15.1, "DD-PBE0": 15.2, "r²SCAN": 20.2, "PBEsol": 14.7}, {"member": "v_C, S = 1/2", "note": "on the quasi-cubic site of C and the quasi-cubic site of C", "HSE06": 36.3, "DD-PBE0": 35.7, "r²SCAN": 40.2, "PBEsol": 34.6}], "agreement": {"margin": 1.0, "all methods": {"on_each_member's_sign": {"agree": 8, "disagree": 0}, "on_each_pair's_order": {"agree": 25, "disagree": 1, "too_close_to_tell": 2}}, "DD-PBE0 against HSE06": {"on_each_member's_sign": {"agree": 8, "disagree": 0}, "on_each_pair's_order": {"agree": 27, "disagree": 0, "too_close_to_tell": 1}, "mean_difference": -3.47, "mean_absolute_difference_as_percent_of_the_mean_size": 5.7, "mean_absolute_difference_in_changes_between_members_as_percent_of_their_mean_size": 8.3}, "r²SCAN against HSE06": {"on_each_member's_sign": {"agree": 8, "disagree": 0}, "on_each_pair's_order": {"agree": 26, "disagree": 0, "too_close_to_tell": 2}, "mean_difference": 11.7, "mean_absolute_difference_as_percent_of_the_mean_size": 18.8, "mean_absolute_difference_in_changes_between_members_as_percent_of_their_mean_size": 23.9}, "PBEsol against HSE06": {"on_each_member's_sign": {"agree": 8, "disagree": 0}, "on_each_pair's_order": {"agree": 26, "disagree": 0, "too_close_to_tell": 2}, "mean_difference": -11.3, "mean_absolute_difference_as_percent_of_the_mean_size": 18.3, "mean_absolute_difference_in_changes_between_members_as_percent_of_their_mean_size": 26.6}}}, {"quantity": "the principal hyperfine coupling of ²⁹Si, for the shell and along the axis where it's largest in HSE06, in MHz", "methods_and_checks": ["These are calculated by DFT in VASP, in HSE06, a dielectric-dependent PBE0, r²SCAN and PBEsol, all at HSE06's static structure, with no spin–orbit coupling. Even in the hybrids, a small isotropic part can be off by tens of per cent or more for that reason, as each record's tests on radicals show. Each cell has one k-point. For the same spin density a coupling goes as 1/S. Against measured couplings, HSE06's median error in size was 7% for nuclei other than transition-metal guests' own, which passed our check, and 39% for those, which missed it: d³ and d⁵ ions were too small, and the d⁷ and d⁸ ions of Co, Ni and Cu too large."], "members": [{"member": "C_Si, S = 1/2", "note": "on the hexagonal site of C and the quasi-cubic site of Si", "HSE06": -104.0, "DD-PBE0": -100.0, "r²SCAN": -126.0, "PBEsol": -96.6}, {"member": "C_i, S = 1/2", "note": "on the quasi-cubic site of C", "HSE06": -107.0, "DD-PBE0": -105.0, "r²SCAN": -112.0, "PBEsol": -101.0}, {"member": "Mg_Si, S = 1/2", "note": "on the hexagonal site of Si and the quasi-cubic site of C; never the lowest charge", "HSE06": -153.0, "DD-PBE0": -145.0, "r²SCAN": -158.0, "PBEsol": -132.0}, {"member": "O_C, S = 1/2", "note": "on the hexagonal site of C and the quasi-cubic site of C; never the lowest charge", "HSE06": -519.0, "DD-PBE0": -485.0, "r²SCAN": -575.0, "PBEsol": -407.0}, {"member": "O_i, S = 1/2", "note": "on the quasi-cubic site of C; never the lowest charge. In PBEsol this coupling differs between the one k-point and a mesh by 11% of the larger.", "HSE06": -168.0, "DD-PBE0": -158.0, "r²SCAN": -190.0, "PBEsol": -146.0}, {"member": "Si_C, S = 1/2", "note": "on the hexagonal site of C and the hexagonal site of C", "HSE06": -82.1, "DD-PBE0": -79.8, "r²SCAN": -96.3, "PBEsol": -79.4}, {"member": "Ti_Si, S = 1/2", "note": "on the quasi-cubic site of C and the quasi-cubic site of Si; the PAW file's error in its metal's a is large", "HSE06": -229.0, "DD-PBE0": -219.0, "r²SCAN": -235.0, "PBEsol": -202.0}, {"member": "v_C, S = 1/2", "note": "on the quasi-cubic site of C and the quasi-cubic site of C. In PBEsol this coupling differs between the one k-point and a mesh by 11% of the larger.", "HSE06": -210.0, "DD-PBE0": -208.0, "r²SCAN": -225.0, "PBEsol": -204.0}], "agreement": {"margin": 1.0, "all methods": {"on_each_member's_sign": {"agree": 8, "disagree": 0}, "on_each_pair's_order": {"agree": 26, "disagree": 2}}, "DD-PBE0 against HSE06": {"on_each_member's_sign": {"agree": 8, "disagree": 0}, "on_each_pair's_order": {"agree": 28, "disagree": 0}, "mean_difference": 9.04, "mean_absolute_difference_as_percent_of_the_mean_size": 4.6, "mean_absolute_difference_in_changes_between_members_as_percent_of_their_mean_size": 7.3}, "r²SCAN against HSE06": {"on_each_member's_sign": {"agree": 8, "disagree": 0}, "on_each_pair's_order": {"agree": 27, "disagree": 1}, "mean_difference": -18.1, "mean_absolute_difference_as_percent_of_the_mean_size": 9.2, "mean_absolute_difference_in_changes_between_members_as_percent_of_their_mean_size": 12.2}, "PBEsol against HSE06": {"on_each_member's_sign": {"agree": 8, "disagree": 0}, "on_each_pair's_order": {"agree": 27, "disagree": 1}, "mean_difference": 25.5, "mean_absolute_difference_as_percent_of_the_mean_size": 13.0, "mean_absolute_difference_in_changes_between_members_as_percent_of_their_mean_size": 23.3}}}]}